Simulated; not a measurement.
{"material": "amorphous Ge₃₂Si₁₄As₁₁Se₄₃", "family": "chalcogenide glasses", "design": {"Ge": 32, "As": 11, "Sb": 0, "Si": 14, "Ga": 0, "chalcogens": {"Se": 100}}, "nominal_atomic_percent": {"Ge": 32, "Si": 14, "As": 11, "Se": 43.0}, "method": "One small cell of this glass, which a learned potential quenched from the melt. r²SCAN-D3 in the DFT code relaxed the atoms without spin, in a cell whose volume the potential had set, and HSE06 was run on the result. A gap lies between a cell's highest filled and lowest empty levels at Γ. The gap without tail states leaves about four orbitals per hundred atoms out of each band. The formation energy is from the elements' crystals, with no correction. The quench is many orders of magnitude faster than any real melt's, and the glass has no hydrogen or pores, so a deposited film may be denser or lighter. This composition may crystallise or unmix when it is really melted. In tests r²SCAN-D3 lowered the potential's resting cells by 20 to 75 meV/atom, so the potential's structures are approximate.", "check_against_measurements": "None of these values has been checked against measurements.", "atoms_in_the_cell": {"As": 8, "Ge": 25, "Se": 33, "Si": 11}, "shows_crystalline_order": false, "formation_energy_ev_per_atom": -0.13, "r2scan_gap_ev": 0.774, "r2scan_gap_without_tail_states_ev": 1.423, "hse06_gap_ev": 1.096, "hse06_gap_without_tail_states_ev": 1.824, "relaxation": {"converged": true, "steps": 11, "energy_change_ev": -2.373, "largest_force_left_ev_per_angstrom": 0.036}, "structure_from_the_learned_potential": {"cubic_cell_side_angstrom": 12.835, "positions_angstrom": {"As": [[0.225, 4.933, 1.336], [1.813, 9.748, 8.218], [8.094, 0.956, 8.962], [11.322, 12.037, 10.393], [2.319, 12.16, 8.586], [0.086, 2.65, 7.931], [2.204, 8.548, 4.345], [10.889, 2.824, 6.521]], "Ge": [[1.636, 9.164, 10.657], [10.852, 1.26, 2.349], [8.513, 10.155, 4.24], [4.206, 9.778, 3.407], [12.22, 9.676, 7.756], [7.421, 3.262, 11.749], [4.269, 11.889, 6.904], [9.516, 4.392, 7.922], [12.491, 4.805, 3.814], [11.52, 3.047, 0.611], [5.162, 3.044, 8.893], [7.61, 3.351, 9.281], [3.052, 10.302, 1.079], [5.297, 7.368, 11.575], [2.761, 6.534, 2.949], [11.845, 7.67, 6.344], [10.27, 4.889, 12.323], [6.378, 2.455, 2.91], [9.74, 0.73, 7.164], [4.516, 2.066, 4.8], [11.493, 12.024, 7.929], [3.914, 9.464, 11.68], [3.726, 5.571, 5.07], [2.772, 7.466, 6.55], [8.324, 0.685, 3.198]], "Se": [[10.035, 4.369, 3.573], [6.304, 7.646, 9.4], [6.301, 9.203, 5.358], [2.037, 12.489, 1.134], [11.524, 6.604, 0.555], [3.25, 12.672, 4.61], [5.113, 1.246, 1.237], [4.975, 7.582, 2.226], [11.287, 8.528, 9.697], [2.666, 3.485, 5.419], [12.78, 11.105, 4.259], [8.42, 9.751, 11.822], [8.346, 10.471, 8.329], [8.914, 1.454, 12.531], [5.186, 11.066, 10.394], [3.586, 4.392, 12.804], [11.04, 4.912, 9.894], [7.543, 11.392, 2.36], [8.341, 12.583, 5.467], [1.464, 6.733, 10.827], [8.357, 7.471, 2.818], [9.523, 6.712, 6.602], [0.121, 1.857, 3.693], [6.138, 5.353, 5.073], [5.301, 1.384, 7.025], [4.3, 1.56, 10.566], [3.613, 4.866, 8.81], [0.837, 9.211, 1.179], [0.168, 2.204, 11.707], [11.177, 12.031, 1.061], [7.968, 5.351, 12.684], [11.777, 7.658, 3.932], [0.709, 6.156, 6.968]], "Si": [[3.541, 5.776, 10.936], [0.969, 0.186, 4.976], [9.811, 10.218, 10.093], [6.422, 7.358, 4.036], [5.112, 2.726, 12.334], [9.89, 1.105, 10.451], [11.632, 2.64, 9.948], [6.991, 9.709, 10.018], [0.284, 11.292, 1.949], [0.597, 0.387, 7.341], [9.817, 6.497, 4.294]]}}, "structure_relaxed_by_dft": {"cubic_cell_side_angstrom": 12.835, "positions_angstrom": {"As": [[0.208, 4.85, 1.489], [1.933, 9.72, 8.165], [7.93, 0.532, 9.119], [11.36, 11.833, 10.434], [2.31, 12.184, 8.431], [12.701, 2.661, 8.013], [2.442, 9.149, 4.336], [10.567, 2.767, 6.719]], "Ge": [[1.6, 9.087, 10.656], [10.682, 1.194, 2.22], [8.666, 10.306, 4.398], [4.508, 10.152, 3.271], [12.367, 9.668, 7.635], [7.312, 3.015, 11.768], [4.174, 12.024, 6.738], [9.165, 4.521, 8.078], [12.386, 4.574, 3.986], [11.587, 3.016, 0.69], [5.123, 2.88, 9.064], [7.595, 2.959, 9.347], [3.068, 10.407, 1.116], [4.864, 7.443, 11.392], [2.91, 7.077, 3.058], [12.119, 7.842, 6.025], [10.16, 4.749, 12.522], [6.387, 2.652, 2.849], [9.519, 0.616, 7.259], [4.531, 2.14, 4.758], [11.418, 11.943, 7.931], [3.884, 9.676, 11.65], [3.932, 5.907, 5.092], [2.943, 7.934, 6.381], [8.205, 0.724, 3.205]], "Se": [[9.848, 4.473, 3.572], [6.176, 7.468, 9.427], [6.552, 9.197, 5.486], [1.98, 12.596, 1.129], [11.458, 6.496, 0.6], [3.077, 0.053, 4.551], [5.044, 1.189, 1.393], [5.209, 7.852, 2.161], [11.524, 8.329, 9.513], [2.838, 3.741, 5.173], [12.562, 11.288, 4.197], [8.67, 9.21, 11.779], [8.453, 10.058, 8.357], [8.707, 1.165, 12.542], [5.574, 11.028, 10.612], [3.666, 4.313, 0.078], [10.814, 4.696, 10.075], [7.664, 11.392, 2.383], [8.061, 12.716, 5.514], [1.375, 6.58, 11.036], [8.547, 7.777, 2.732], [9.859, 7.146, 6.296], [12.788, 1.904, 3.482], [6.316, 5.51, 4.963], [5.306, 1.5, 7.052], [4.216, 1.343, 10.665], [3.542, 4.663, 8.905], [0.838, 9.31, 1.052], [0.122, 2.103, 11.776], [11.065, 11.935, 1.008], [7.851, 5.076, 0.004], [12.089, 7.614, 3.637], [1.007, 6.458, 6.865]], "Si": [[3.395, 5.605, 11.007], [0.739, 0.336, 4.975], [9.988, 9.936, 10.073], [6.625, 7.555, 3.976], [5.039, 2.542, 12.413], [9.807, 0.826, 10.511], [11.498, 2.451, 10.069], [7.112, 9.412, 10.08], [0.234, 11.353, 1.838], [0.472, 0.415, 7.343], [10.023, 6.648, 4.071]]}}, "run_times": ["a learned potential's quench at 0.5 K/ps in LAMMPS, 4 melts to a run, 4 runs (400 atoms): 4,654 to 4,736 s each on 4 vCPUs (Intel Xeon).", "a learned potential's quench of 6 small cells in LAMMPS (78 atoms): 239 s on 4 vCPUs (AMD EPYC).", "r²SCAN-D3 relaxation, 6 runs (77 to 82 atoms): 82 to 330 s each on 16 vCPUs (AMD EPYC, Intel Xeon).", "r²SCAN-D3 single point, 6 runs (77 to 82 atoms): 9 to 20 s each on 16 vCPUs (AMD EPYC, Intel Xeon).", "HSE06 single point, 6 runs (77 to 82 atoms): 37 to 69 s each on 16 vCPUs (Intel Xeon)."]}